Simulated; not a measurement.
{"formula": "Sr3CaBi2O9", "space_group": "P-1", "property": "effective masses", "method": {"name": "r²SCAN without spin–orbit coupling or phonons, as the bare bands' conductivity masses, averaged over each edge's carriers at 300 K", "program": "The DFT code and BoltzTraP2 26.3.1", "known_error": "We have no test on bands as narrow as its holes', whose masses depend strongly on the functional, and whose real carriers often hop as small polarons, while in our tests the electrons' masses of 12 semiconductors were 8% off HSE06's."}, "notes": ["A carrier's mass is the harmonic mean over directions.", "The distance to the next band is the least at one k-point, among the states within 0.1 eV of the edge.", "Spin–orbit coupling on its heavy atoms can change the masses markedly.", "Values are capped at 50 mₑ. A heavier mass is only rough, and the interpolation's noise can make it far too light.", "Coordinates of k are in the reciprocal axes of the conventional cell.", "The remaining notes are on the crystal's structure and ground state.", "The gap in r²SCAN is typically 20 to 30% too narrow, by our tests."], "structure": {"cell": {"a": 5.972, "b": 8.351, "c": 10.296, "alpha": 113.63, "beta": 106.68, "gamma": 90.54}, "sites": [["Sr", "2i", 0.1364, 0.4184, 0.3339], ["Sr", "2i", 0.1888, 0.9183, 0.3492], ["Sr", "2i", 0.4712, 0.2716, 0.0147], ["Ca", "2i", 0.3392, 0.3289, 0.6668], ["Bi", "1a", 0, 0, 0], ["Bi", "1c", 0, 0.5, 0], ["Bi", "2i", 0.3388, 0.8408, 0.6713], ["O", "2i", 0.0092, 0.815, 0.5199], ["O", "2i", 0.0084, 0.7924, 0.0692], ["O", "2i", 0.2078, 0.4716, 0.8659], ["O", "2i", 0.1984, 0.8675, 0.8569], ["O", "2i", 0.2847, 0.5755, 0.6197], ["O", "2i", 0.2879, 0.5397, 0.1805], ["O", "2i", 0.308, 0.1535, 0.1761], ["O", "2i", 0.4022, 0.1072, 0.7453], ["O", "2i", 0.498, 0.8077, 0.512]], "relaxed_in": "r²SCAN", "starting_structure": "a guess, made by putting other elements into another crystal's structure, and relaxing or resizing it with learned potentials"}, "values": {"electron_mass_mₑ": 0.83, "electron_masses_by_direction_mₑ": {"at 2° from a": 0.57, "along b": 0.96, "at 2° from the normal to the ab plane": 1.2}, "electron_density_of_states_mass_mₑ": 0.79, "effective_density_of_conduction_states_at_300_K_per_cm3": 1.8e+19, "conduction_bottom_at": "Γ", "distance_to_the_next_conduction_band_eV": 1.27, "hole_mass_mₑ": 3.1, "hole_masses_by_direction_mₑ": {"along a": 1.1, "at 16° from [111]": 14, "at 16° from [01−1]": "over 50"}, "hole_density_of_states_mass_mₑ": 6.3, "effective_density_of_valence_states_at_300_K_per_cm3": 4e+20, "valence_top_at": "zone-boundary point k = (0, 0, 0.5)", "distance_to_the_next_valence_band_eV": 0.01}, "ground_state": {"method": "r²SCAN", "program": "dft", "energy_above_hull_meV_per_atom": 0, "magnetic_order": "none"}, "notes_on_the_results": {"notes": ["Holes, whose edge lies at the zone-boundary point k = (0, 0, 0.5): 1.11 mₑ along a, 14.1 at 16° from [111] and 79 at 16° from [01−1], with a harmonic mean of 3.06. Their density-of-states mass, with all bands and valleys, is 6.29 mₑ. At the edge's own wavevector, the next band lies 0.07 eV lower. Among the states within 0.1 eV of the edge, that vertical distance falls to about 0.01 eV."]}, "run_times": {"this_property": ["r²SCAN single point with band energies, 5 runs (30 atoms, 36 k-points): from 31 s (bands at 68 k-points) to 47 s (bands at 320 k-points) on 16 vCPUs (AMD EPYC), summing to 3.4 min.", "BoltzTraP2, band interpolation and Boltzmann transport (30 atoms, 10 bands, 589 irreducible k-points): 8 s on 4 vCPUs (AMD EPYC).", "Together these used 55 vCPU-minutes."]}}